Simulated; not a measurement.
{"step": "Al(MeCp)(CH3)2* → Al(CH3)2* + (MeCp)*", "abbreviations": {"MeCp": "methylcyclopentadienyl, C6H7"}, "face": "Al₃Sc(111)", "method": "r²SCAN+rVV10 single points in two plane-wave PAW programs, our DFT code and VASP 6.6.1 (at 600 eV, mostly on its GW or hard potentials, with real-space projectors and from a rough start in RPBE), on a saddle and the minima on its two sides, as rev-vdW-DF2 made them from a learned potential's path. They share the slab of 64 atoms, the k-mesh and the smearing. Both values are without spin, so that they can be compared. rev-vdW-DF2 found no moment at the saddle, though r²SCAN may have a lower, magnetic state. The minima needn't be the lowest states of the reactants and products, and a star marks what is adsorbed. This tests the programs, and says nothing of the functional's own error.", "bonded": {"before": "Al to 2 Al and 1 Sc; C to 1 Sc (×2); C to 1 Al", "top": "Al to 2 Al and 1 Sc; C to 1 Sc (×2)", "after": "Al to 2 Al and 1 Sc; C to 1 Sc (×6)"}, "top_above_the_minimum_before_it_eV": {"our DFT code": 0.075, "VASP": 0.076, "difference": "0.001 eV, of values near zero"}, "top_above_the_minimum_after_it_eV": {"our DFT code": 0.876, "VASP": 0.878, "difference": "0.002 eV, 0.2% of their mean size"}, "run_times": ["r²SCAN+rVV10 single point on a slab in our DFT code, with a search for lower electronic states, 3 runs (86 atoms): 85 to 144 s each on 16 vCPUs (AMD EPYC)."]}